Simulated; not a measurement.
{"reaction": "Hf(CH3O)(MeCp)2(CH3) + Si(OH)(NH2)3 → Hf(OSi(NH2)3)(CH3O)(MeCp)(CH3) + MeCpH", "site": "Si(OH)(NH2)3 stands for a silanol on nitride. The surface is silicon nitride.", "what": "Exchange. It breaks Hf–C and H–O, and makes Hf–O and H–C.", "abbreviations": {"MeCpH": "1-methylcyclopentadiene, C6H8", "MeCp": "methylcyclopentadienyl, C6H7"}, "about": "In area-selective deposition, unwanted growth often starts at a few sites or flaws of the surface that should stay bare. This is one first reaction at such a site, of a precursor, a fragment of one, an inhibitor, a co-reactant or a by-product. The second reactant is a small molecule that stands for one site of a surface, and its other groups only cap the bonds that would go on into the solid. It's free in the gas, so it lacks the solid's stiffness, crowding and neighbouring sites, and a cap that bends round and binds can set a value or a trend. Each molecule is taken as a monomer, though some dimerise, as many of Al's do. The entropies and rates are those of two free molecules, so they don't give a chance of sticking to a surface. The reaction was listed by rule, so the same pair may react faster in another way, and its molecules may never have been made. A complex may be held by a cap, and needn't be the lowest. Formulas show which atoms were joined at the start, and no multiple bonds.", "method": {"program": "PySCF 2.15.1, in Gaussian basis sets with density fitting. Elements beyond Kr have scalar-relativistic core potentials, and lighter ones no relativity.", "search": "The learned potential OrbMol-v2 searched each molecule's shapes, conformers and spins. It sought the path from random guesses with the bonds half made, and by drawing the free molecules together, and followed each saddle down on both sides. Isomers of one complex are taken to interconvert freely.", "structures": "The lowest few forms of each molecule and the lowest path's saddles were relaxed in ωB97X-D3(BJ), in def2-TZVP with def2-SVP on C and H. So were that path's intermediates, and the reactants' complex and the deepest one where the potential binds them by over 34 kJ/mol, in one whole spin. That functional also gave the harmonic vibrations (by finite differences), the dipoles, the Mayer bond orders and the Hirshfeld charges, whose free atoms are spherical, spin-restricted Hartree–Fock ones.", "energies": "Single points on those structures in def2-TZVPD, with no counterpoise correction. ωB97M-V is the main method, and each molecule has the spin that is lowest in it. Open shells are unrestricted, and so is a singlet saddle, pair's complex or molecule with a partly filled d shell, where ωB97X-D3(BJ) finds that lower. Those states were tested for stability only in that functional, from which the others start. The d⁰ molecules of Cr, Ru and Os were tested too, unless a doubt says otherwise, but are taken as open shells only where all four functionals prefer that by 8 kJ/mol or more, since exact exchange favours it. Other singlet molecules are restricted and untested. r²SCAN has no exact exchange, and usually puts barriers too low. Spin–orbit coupling is left out, but for the levels of free O, OH and halogen atoms, which are from separate first-order PBE0 runs in our DFT code.", "thermal_terms": "Ideal gases at 1 bar, of rigid rotors with unscaled harmonic vibrations, each in one conformer. The entropy of modes under about 100 cm⁻¹ is damped by Grimme's formula. All the methods share these terms.", "rates": "Transition-state theory from the free reactants over each saddle, with Eckart's tunnelling. That is in series with their meeting, as hard spheres 5 Å across, and with the products' parting, by detailed balance with such a meeting (or for a single product, with its falling apart at kT/h). They're forward rates, in the limit of high pressure, with any complex in a steady state. An error of 10 kJ/mol changes one eightfold at 300 °C. The shared entropies' error can be tenfold too, and isn't in the spread."}, "known_errors": ["Against measurements on small molecules, ωB97M-V missed three of our five marks. Its reaction enthalpies are off by 7 kJ/mol on average (8%) in 27 cases with no transition metal, which passed, and by 20 (24%) in 14 with one, which missed. Its 16 rates of abstraction are off threefold on average, which passed. Its 12 other rates are off twentyfold, and their changes between like cases by 106%, which missed. The worst are its only two of transition metals: Ti(NMe2)4 with NH3 is ten million times too slow, for no known reason, and Fe(CO)4 with H2, which changes spin, 20,000 times too fast. Its 20 activation energies are off by 7 kJ/mol (42%), which missed. In that order CCSD(T), which lacks that Ti case, is off by 6%, 16%, elevenfold, eightfold and 21%. Four more cases have no calculated rate. Nearly all the rates are of silanes and germanes, and none is of Mo, W, Ru, Rh or Ir, nor of an exchange between centres, a silylation, an addition to an oxo or a transfer of O.", "In 47 random cases with a rate, most of them small, a separate search from other random starts gave one over ten times higher in 1 (2%), by 300,000 times, and over ten times lower in 2.", "DFT refines only the potential's lowest saddle for a stage, unless that fails. ", "No site's model was checked against a measurement on a surface. So a small difference between two sites may be chance."], "molecules": {"Hf(CH3O)(MeCp)2(CH3)": {"spin": "singlet", "reacting_bonds": ["Hf–C 2.50 Å, order 0.37; summed over that group's 5 donor atoms, 1.63"], "charges_e": ["Hf +0.56"], "dipole_D": 1.67, "symmetry_number": 1}, "Si(OH)(NH2)3": {"spin": "singlet", "reacting_bonds": ["H–O 0.96 Å, order 0.94"], "dipole_D": 1.44, "symmetry_number": 1}, "Hf(OSi(NH2)3)(CH3O)(MeCp)(CH3)": {"spin": "singlet", "reacting_bonds": ["Hf–O 1.96 Å, order 0.98"], "charges_e": ["Hf +0.70"], "dipole_D": 0.82, "symmetry_number": 1}, "MeCpH": {"spin": "singlet", "reacting_bonds": ["H–C 1.11 Å, order 0.92"], "dipole_D": 0.74, "symmetry_number": 1}}, "reaction_enthalpy_at_298_K_kJ_mol": {"ωB97M-V": -19.2, "PW6B95-D3(BJ)": -12.1, "PBE0-D3(BJ)": -21.7, "r²SCAN-D4": -27.1, "range": "15.0 kJ/mol, 75% of their mean size", "signs": "agree"}, "of_which_zero_point_kJ_mol": -5.7, "reaction_entropy_at_298_K_J_mol_K": 21.0, "ωB97M-V_reaction_free_energy_at_1_bar_kJ_mol": {"100 °C": -26.1, "200 °C": -26.7, "300 °C": -27.0, "400 °C": -27.0}, "paths": [{"whole_spin": "singlet", "tries": 248, "path": "The lowest found. A lower one may exist.", "stages": [{"saddle_between": "the reactants' complex and the products' complex, by descents on the potential, whose saddle is like this one", "imaginary_mode_cm-1": "1189i", "enthalpy_over_the_free_reactants_at_298_K_kJ_mol": {"ωB97M-V": 44.0, "PW6B95-D3(BJ)": 51.8, "PBE0-D3(BJ)": 35.9, "r²SCAN-D4": 26.4, "range": "25.4 kJ/mol, 64% of their mean size", "signs": "agree"}, "of_which_zero_point_kJ_mol": -11.1, "entropy_at_298_K_J_mol_K": -203.5, "parting": ["Hf–C 2.64 Å, order 0.37; summed over that group's 5 donor atoms, 0.69", "H–O 1.27 Å, order 0.33"], "forming": ["Hf–O 2.11 Å, order 0.57", "H–C 1.36 Å, order 0.52"], "charge_on_the_first_reactants_atoms_e": 0.03, "structure_Å": "Hf 0.00 0.00 0.00; C 0.71 -2.15 0.19; H 1.43 -2.40 0.98; H 1.15 -2.47 -0.77; H -0.18 -2.79 0.35; C 3.74 1.01 -2.83; H 4.63 1.65 -2.97; H 2.95 1.38 -3.50; H 4.00 -0.01 -3.16; C 3.29 1.01 -1.41; C 2.95 2.20 -0.64; H 3.26 3.21 -0.90; C 2.59 1.77 0.68; H 2.33 2.42 1.51; C 2.53 0.37 0.67; H 2.35 -0.26 1.55; C 2.99 -0.09 -0.62; H 3.10 -1.14 -0.92; C -0.99 3.12 1.29; H 0.06 3.44 1.25; H -1.48 3.69 2.09; H -1.46 3.38 0.33; C -1.10 1.65 1.55; C -2.11 0.78 1.06; H -2.91 1.08 0.39; C -1.87 -0.53 1.55; H -2.46 -1.42 1.32; C -0.72 -0.48 2.36; H -0.26 -1.33 2.88; C -0.24 0.85 2.36; H 0.64 1.22 2.90; C -2.13 -1.43 -1.89; H -3.04 -1.26 -1.29; H -1.82 -2.48 -1.75; H -2.39 -1.29 -2.95; O -1.10 -0.56 -1.52; N 0.27 1.27 -3.82; H -0.06 1.46 -4.76; H 0.29 0.28 -3.64; Si -0.30 2.27 -2.54; N -1.98 2.36 -2.17; H -2.56 2.88 -2.81; H -2.42 1.49 -1.92; N 0.13 3.86 -2.98; H 1.01 4.04 -3.43; H -0.18 4.65 -2.44; O 0.44 1.69 -1.18; H 1.64 2.08 -1.00"}], "lowest_complexes_found": [{"what": "the products' complex", "enthalpy_over_the_free_reactants_at_298_K_kJ_mol": {"ωB97M-V": -51.0, "PW6B95-D3(BJ)": -43.7, "PBE0-D3(BJ)": -52.9, "r²SCAN-D4": -56.1, "range": "12.4 kJ/mol, 24% of their mean size", "signs": "agree"}, "entropy_at_298_K_J_mol_K": -165.6, "parting": ["Hf–C 3.96 Å, order 0.02", "H–O 2.56 Å, order 0.00"], "forming": ["Hf–O 1.96 Å, order 0.96", "H–C 1.11 Å, order 0.90"], "charge_on_the_first_reactants_atoms_e": 0.19}, {"what": "the reactants' complex", "enthalpy_over_the_free_reactants_at_298_K_kJ_mol": {"ωB97M-V": -36.5, "PW6B95-D3(BJ)": -34.6, "PBE0-D3(BJ)": -36.8, "r²SCAN-D4": -35.7, "range": "2.2 kJ/mol, 6% of their mean size", "signs": "agree"}, "entropy_at_298_K_J_mol_K": -188.3, "parting": ["Hf–C 2.49 Å, order 0.39; summed over that group's 5 donor atoms, 1.68", "H–O 0.98 Å, order 0.85"], "forming": ["Hf–O 3.95 Å, order 0.05", "H–C 3.07 Å, order 0.00"], "charge_on_the_first_reactants_atoms_e": 0.08}]}], "rates": {"°C": [100, 200, 300, 400], "log10_rate_constant_cm3_per_molecule_and_s": {"ωB97M-V": [-22.9, -21.7, -20.9, -20.3], "PW6B95-D3(BJ)": [-24.0, -22.6, -21.6, -20.9], "PBE0-D3(BJ)": [-21.8, -20.8, -20.2, -19.7], "r²SCAN-D4": [-20.5, -19.8, -19.3, -18.9], "range": [3.5, 2.8, 2.3, 2.0]}, "ωB97M-V_log10_chance_per_collision": [-13.3, -12.2, -11.4, -10.8], "ωB97M-V_limited_at_300_°C_by": "a saddle", "ωB97M-V_tunnelling_factor_at_the_highest_saddle": [2.7, 1.8, 1.5, 1.3]}, "run_times": ["search over shapes, conformers and spins, with the learned potential OrbMol-v2, 2 runs (34 to 36 atoms): 297 to 300 s each on 16 vCPUs (AMD EPYC).", "ωB97X-D3(BJ) relaxations and vibrations, and single points in four functionals, in PySCF (36 atoms): 8,254 s on 16 vCPUs (AMD EPYC).", "search over shapes, conformers and spins, with the learned potential OrbMol-v2, 2 runs (12 to 14 atoms): 25 to 27 s each on 4 vCPUs (AMD EPYC, Intel Xeon).", "ωB97X-D3(BJ) relaxations and vibrations, and single points in four functionals, in PySCF (12 atoms): 212 s on 8 vCPUs (AMD EPYC).", "ωB97X-D3(BJ) relaxations and vibrations, and single points in four functionals, in PySCF (34 atoms): 3,476 s on 32 vCPUs (AMD EPYC).", "ωB97X-D3(BJ) relaxations and vibrations, and single points in four functionals, in PySCF (14 atoms): 354 s on 4 vCPUs (AMD EPYC).", "search for a reaction's path, with the learned potential OrbMol-v2 (48 atoms): 5,086 s on 16 vCPUs (AMD EPYC).", "ωB97X-D3(BJ) saddle search and vibrations, and single points in four functionals, in PySCF (48 atoms): 17,068 s on 32 vCPUs (AMD EPYC).", "ωB97X-D3(BJ) relaxation of a complex, its vibrations, and single points in four functionals, in PySCF, 2 runs (48 atoms): 18,378 to 21,154 s each on 32 vCPUs (Intel Xeon).", "search for a reaction's path, with the learned potential OrbMol-v2 (48 atoms): 4,282 s on 32 vCPUs (AMD EPYC)."]}